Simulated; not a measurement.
{"material": "I4₁/a CaMoO₄(001) on F-43m ZnS(100)", "family": "junctions of semiconductors and insulators", "design": {"substrate": "ZnS", "film": "CaMoO4", "fit": 1}, "method": "One abrupt interface between two stoichiometric slabs in vacuum, at 0 K, with the film strained to the substrate. Indices are on the axes of each space group's standard setting. Each crystal was relaxed beforehand in r²SCAN+rVV10 in VASP. The learned potential PET-MAD ranked its faces and endings, and with D3 chose the arrangement, and but for magnetic metals and some other magnets set the film's thinning and inner displacements and each slab's far face, which DFT holds as they are. r²SCAN+rVV10 in our DFT code (PAW, 480 eV, dipole correction) relaxed up to 6 Å on each side of the interface, and the same atoms of each slab alone, for up to three pairs of endings. The values are those of the pair with the highest work of separation less the cost of its two cuts, which is the potential's less what the bare slabs gain in DFT. Band edges are those of the unstrained bulk crystals in HSE06, plus any spin–orbit shift from r²SCAN in VASP, lined up by the atoms' potentials in each slab's middle, and followed to the interface along any field there.", "check_against_measurements": {"summary": "The valence offsets were compared with published measurements on 103 pairs, whatever face was measured, and the conduction offsets on 40, many of them derived from measured gaps. They were 0.91 and 0.93 eV off (root mean square). Half of the valence offsets were within 0.38 eV, but 19 missed by over 1 eV, and the worst by 3.9 eV. Sorted afterwards, those with a face that is said to be made neutral by a partly filled plane, or with a warning of a field, did no better than predicting no change, and those with a gap of over 6 eV were about 1.2 eV off. The work and the dipole are unchecked. About a fifth of the library was added after this comparison: most of its magnets, ordered alloys and semimetals, every crystal of over 24 atoms, and those with Pr, Nd or a noble gas.", "properties": {"valence offset": {"bar": "missed, with a mean error in a change of 0.92 eV, against a bar of 0.35 and 1.76 for predicting no change", "least_change_taken_as_resolved": "0.95 eV"}, "conduction offset": {"bar": "missed, with a mean error in a change of 0.70 eV, against a bar of 0.35 and 1.42 for predicting no change", "least_change_taken_as_resolved": "0.95 eV"}}}, "known_limit": "Our DFT code often warns that a k-mesh, which is shifted off Γ, lacks the crystal's symmetry. For 107 bulk crystals with that warning, the HSE06 gaps were within 0.1 eV of VASP's. Its effect on the slabs is untested.", "warnings": ["Nothing tests how far the two crystals would react in time, or whether this interface could be grown. Other faces, endings or oxygen contents can give very different values."], "caution": "Some of these results are doubtful; see the notes after them.", "substrate": {"formula": "ZnS", "space_group": "F-43m", "lattice_lengths_A": [5.37, 5.37, 5.37], "face": "(100)", "cells_in_the_ending": 2, "outer_planes_before_relaxing": "Zn, S₂ at 1.3 Å, Zn₂ at 2.7 Å", "on_the_relaxed_bare_face": "each element's outermost atom lies at a depth of 0.0 Å for Zn and 0.2 Å for S", "hse06_gap_eV": 3.4, "r2scan_rvv10_gap_without_spin_orbit_coupling_eV": 2.7, "spin_orbit_coupling_included": true, "bare_ionisation_energy_eV": 6.3, "bare_electron_affinity_eV": 2.89}, "film": {"formula": "CaMoO4", "space_group": "I4_1/a", "lattice_lengths_A": [5.209, 5.209, 11.305], "face": "(001)", "cells_in_the_ending": 1, "outer_planes_before_relaxing": "O₂, CaMo at 1.0 Å, O₂ at 1.9 Å, O₂ at 2.8 Å", "on_the_relaxed_bare_face": "each element's outermost atom lies at a depth of 0.0 Å for O, 1.0 Å for Mo and 1.1 Å for Ca", "note": "The lattice lengths are the unstrained crystal's, and the bare levels the strained film's.", "hse06_gap_eV": 4.82, "r2scan_rvv10_gap_without_spin_orbit_coupling_eV": 3.75, "spin_orbit_coupling_included": true, "bare_ionisation_energy_eV": 8.53, "bare_electron_affinity_eV": 3.71}, "fit": "1 cell of CaMoO₄(001) on 2 of ZnS(100), with [010] along [001], in 28.8 Å² and 70 atoms; the film is strained by +3.1% and +3.1% in the plane and −2.4% along its normal", "values": {"valence_offset_eV": -2.83, "conduction_offset_eV": -1.41, "work_of_separation_J_per_m2": 0.8, "shortest_distance_across_A": 2.15, "interface_dipole_eV": -0.6, "alignment": "staggered (type II), with the lower conduction edge in CaMoO₄ and the higher valence edge in ZnS"}, "standard_errors": {}, "definitions": {"valence_offset_eV": "The film's valence edge less the substrate's.", "conduction_offset_eV": "The film's conduction edge less the substrate's.", "work_of_separation_J_per_m2": "The energy to part the interface into two relaxed slabs, with the film still strained.", "shortest_distance_across_A": "The shortest distance between an atom of the substrate and one of the film.", "interface_dipole_eV": "How far joining raises the film's levels against the substrate's, from where a common vacuum level puts them."}, "search": ["the learned potential PET-MAD, with D3's dispersion, relaxed 32 placings of 2 pairs of endings, and has a work of separation of 0.86 J/m² for this one", "ZnS(100) is made neutral by a partly filled outer plane, and ends, before relaxing and in 2 cells of its face, in Zn, S₂ at 1.3 Å, Zn₂ at 2.7 Å", "CaMoO₄ ends, before relaxing and in one cell of its face, in O₂, CaMo at 1.0 Å, O₂ at 1.9 Å, O₂ at 2.8 Å"], "other_endings": ["in the same DFT with ZnS ending in S, Zn₂ at 1.3 Å, S₂ at 2.7 Å, which ranks 0.46 J/m² behind: valence offset −2.06 eV, conduction offset −0.64 eV, dipole −1.61 eV and work of separation 0.63 J/m², with a bare ionisation energy of 8.08 eV for ZnS and O–Zn nearest across (its joined cell's furthest atom, of O, moved 0.93 Å)"], "bonding": "shortest distance across 2.15 Å (O–Zn, the film's atom first); contacts within 1.17 times their covalent radii and 0.7 Å of both atoms' shortest: O–Zn 6.9 per nm² at 2.15 Å", "structure": {"cell_A": [[3.798, 3.798, 0.0], [-3.798, 3.798, 0.0], [0.0, 0.0, 50.4]], "symbols": "Zn S S Zn Zn S S Zn Zn S S Zn Zn S S Zn Zn S S Zn Zn S S Zn Zn S S Zn O O Ca Mo O O O O Ca Mo O O O O Ca Mo O O O O Ca Mo O O O O Ca Mo O O O O Ca Mo O O O O Ca Mo O O", "substrate_atoms": 28, "positions_from_the_learned_potential_A": [[1.89, 1.9, 6.83], [-0.21, 1.9, 7.03], [0.2, 5.7, 7.02], [3.8, 3.8, 8.41], [-0.0, 3.8, 8.41], [1.9, 3.78, 9.76], [-1.9, 3.82, 9.77], [1.9, 1.9, 11.13], [-1.9, 1.9, 11.1], [-0.0, 1.9, 12.45], [0.0, 5.7, 12.45], [-3.8, 3.8, 13.79], [0.0, 3.8, 13.79], [1.9, 3.8, 15.13], [-1.9, 3.8, 15.13], [1.9, 1.9, 16.48], [-1.9, 1.9, 16.48], [0.0, 1.9, 17.82], [0.0, 5.7, 17.82], [-3.79, 3.8, 19.18], [0.0, 3.8, 19.16], [1.89, 3.76, 20.5], [-1.88, 3.83, 20.5], [-1.89, 5.69, 21.93], [-1.89, 1.9, 21.78], [-0.08, 1.69, 23.2], [0.09, 5.9, 23.19], [0.01, 3.8, 23.8], [0.48, 5.49, 43.57], [-0.45, 2.1, 43.57], [-1.88, 5.69, 42.52], [-1.88, 1.9, 42.6], [2.21, 4.13, 41.72], [-2.17, 3.47, 41.72], [-0.28, 5.29, 40.82], [0.31, 2.3, 40.82], [-3.78, 3.8, 39.91], [0.02, 3.8, 39.88], [1.48, 4.13, 38.92], [-1.44, 3.47, 38.92], [0.45, 1.58, 38.07], [-0.41, 6.02, 38.07], [-1.88, 1.9, 37.11], [-1.88, 5.69, 37.11], [-1.55, 4.23, 36.14], [1.6, 3.36, 36.14], [-0.3, 1.46, 35.31], [0.35, 6.13, 35.31], [0.02, 3.8, 34.35], [-3.78, 3.8, 34.35], [-2.31, 4.12, 33.38], [2.35, 3.48, 33.38], [0.45, 5.37, 32.55], [-0.41, 2.22, 32.55], [-1.88, 5.7, 31.59], [-1.88, 1.9, 31.59], [2.24, 4.23, 30.62], [-2.2, 3.36, 30.62], [-0.33, 5.27, 29.75], [0.37, 2.32, 29.76], [-3.78, 3.79, 28.84], [0.02, 3.8, 28.82], [1.48, 4.13, 27.86], [-1.44, 3.46, 27.85], [0.41, 1.55, 26.96], [-0.37, 6.04, 26.95], [-1.88, 1.9, 26.06], [-1.88, 5.7, 26.06], [-1.57, 4.19, 25.17], [1.59, 3.41, 25.16]], "relaxed_positions_A": [[1.89, 1.9, 6.83], [-0.21, 1.9, 7.03], [0.2, 5.7, 7.02], [3.8, 3.8, 8.41], [-0.0, 3.8, 8.41], [1.9, 3.78, 9.76], [-1.9, 3.82, 9.77], [1.9, 1.9, 11.13], [-1.9, 1.9, 11.1], [0.0, 1.9, 12.45], [0.0, 5.7, 12.45], [-3.8, 3.8, 13.79], [0.0, 3.8, 13.79], [1.9, 3.8, 15.13], [-1.9, 3.8, 15.13], [1.9, 1.9, 16.48], [-1.9, 1.9, 16.48], [0.0, 1.9, 17.82], [0.0, 5.7, 17.82], [-3.8, 3.8, 19.17], [0.0, 3.8, 19.15], [1.88, 3.76, 20.5], [-1.88, 3.83, 20.5], [-1.89, 5.7, 21.93], [-1.89, 1.9, 21.78], [-0.09, 1.68, 23.22], [0.1, 5.92, 23.22], [0.01, 3.8, 23.75], [0.47, 5.49, 43.53], [-0.45, 2.1, 43.53], [-1.89, 5.69, 42.48], [-1.89, 1.9, 42.56], [2.2, 4.13, 41.68], [-2.18, 3.47, 41.68], [-0.29, 5.29, 40.78], [0.31, 2.3, 40.78], [-3.79, 3.8, 39.86], [0.01, 3.8, 39.84], [1.47, 4.13, 38.88], [-1.45, 3.47, 38.87], [0.44, 1.58, 38.03], [-0.42, 6.02, 38.03], [-1.89, 1.9, 37.07], [-1.89, 5.69, 37.07], [-1.56, 4.23, 36.1], [1.59, 3.36, 36.1], [-0.31, 1.46, 35.27], [0.34, 6.13, 35.27], [0.01, 3.8, 34.31], [-3.79, 3.8, 34.3], [-2.32, 4.12, 33.34], [2.34, 3.48, 33.34], [0.44, 5.37, 32.51], [-0.42, 2.22, 32.51], [-1.89, 5.69, 31.55], [-1.89, 1.9, 31.55], [2.24, 4.23, 30.58], [-2.21, 3.36, 30.58], [-0.33, 5.26, 29.75], [0.36, 2.33, 29.75], [-3.78, 3.8, 28.78], [0.01, 3.8, 28.8], [1.47, 4.14, 27.84], [-1.45, 3.46, 27.84], [0.41, 1.56, 26.96], [-0.38, 6.04, 26.95], [-1.89, 1.9, 25.99], [-1.89, 5.7, 26.05], [-1.57, 4.19, 25.16], [1.58, 3.4, 25.16]], "largest_force_eV_per_A": 0.06}, "notes_on_the_results": {"warnings": ["ZnS's bare levels, and so the dipole, are those of its partly filled plane, and may be far from a real surface's. So may the line-up, where the crystals hardly bond.", "In the slab of CaMoO₄, the elements' potentials have shifted from the bulk's by amounts that differ by 0.36 eV, and their mean places its edges."]}, "run_times": ["structure search with the learned potential PET-MAD and D3 (70 atoms): 161 s on 16 vCPUs (Intel Xeon).", "r²SCAN+rVV10 potentials and edges of a bulk crystal in our DFT code, 2 runs (2 to 12 atoms): 4 to 6 s each on 16 vCPUs (AMD EPYC).", "HSE06 band edges of a bulk crystal in our DFT code, 2 runs (2 to 12 atoms): 9 to 10 s each on 16 vCPUs (AMD EPYC, Intel Xeon).", "r²SCAN+rVV10 relaxation of a slab in our DFT code, 5 runs (28 to 70 atoms): 23 to 132 s each on 16 vCPUs (AMD EPYC).", "r²SCAN+rVV10 single point of a slab in our DFT code, 5 runs (28 to 70 atoms): 8 to 61 s each on 16 vCPUs (AMD EPYC, Intel Xeon)."]}